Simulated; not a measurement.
{"material": "P-4m2 AlInAs₂(100) [zincblende (110)] on Fd-3m Bi₂Sn₂O₇(110)", "family": "junctions of semiconductors and insulators", "design": {"substrate": "Bi2Sn2O7", "film": "AlInAs2", "fit": 1}, "method": "One abrupt interface between two stoichiometric slabs in vacuum, at 0 K, with the film strained to the substrate. Indices are on the axes of each space group's standard setting. Each crystal was relaxed beforehand in r²SCAN+rVV10 in VASP. The learned potential PET-MAD ranked its faces and endings, and with D3 chose the arrangement, and but for magnetic metals and some other magnets set the film's thinning and inner displacements and each slab's far face, which DFT holds as they are. r²SCAN+rVV10 in our DFT code (PAW, 480 eV, dipole correction) relaxed up to 6 Å on each side of the interface, and the same atoms of each slab alone, for up to three pairs of endings. The values are those of the pair with the highest work of separation less the cost of its two cuts, which is the potential's less what the bare slabs gain in DFT. Band edges are those of the unstrained bulk crystals in HSE06, plus any spin–orbit shift, lined up by the atoms' potentials in each slab's middle, and followed to the interface along any field there. The spin–orbit shifts of Bi₂Sn₂O₇ are HSE06's own, on that build. They're how far the whole zone's edges move, against the mean potential, when the coupling is turned on. The spin–orbit shifts of AlInAs₂ are from r²SCAN in VASP.", "check_against_measurements": {"summary": "The valence offsets were compared with published measurements on 103 pairs, whatever face was measured, and the conduction offsets on 40, many of them derived from measured gaps. They were 0.91 and 0.93 eV off (root mean square). Half of the valence offsets were within 0.38 eV, but 19 missed by over 1 eV, and the worst by 3.9 eV. Sorted afterwards, those with a face that is said to be made neutral by a partly filled plane, or with a warning of a field, did no better than predicting no change, and those with a gap of over 6 eV were about 1.2 eV off. The work and the dipole are unchecked. About a fifth of the library was added after this comparison: most of its magnets, ordered alloys and semimetals, every crystal of over 24 atoms, and those with Pr, Nd or a noble gas.", "properties": {"valence offset": {"bar": "missed, with a mean error in a change of 0.92 eV, against a bar of 0.35 and 1.76 for predicting no change", "least_change_taken_as_resolved": "0.95 eV"}, "conduction offset": {"bar": "missed, with a mean error in a change of 0.70 eV, against a bar of 0.35 and 1.42 for predicting no change", "least_change_taken_as_resolved": "0.95 eV"}}}, "known_limit": "Our DFT code often warns that a k-mesh, which is shifted off Γ, lacks the crystal's symmetry. For 107 bulk crystals with that warning, the HSE06 gaps were within 0.1 eV of VASP's. Its effect on the slabs is untested.", "warnings": ["Under this face, AlInAs₂'s ordered cell has planes with unlike shares of In and Al, where a random alloy's are alike. So its bare levels and the values belong to this ordering and ending, and needn't be the alloy's.", "AlInAs₂ is a small ordered cell, which stands for a crystal whose mixed atoms are usually disordered. Its gap and band edges may differ from a random one's by a few tenths of an eV.", "Nothing tests how far the two crystals would react in time, or whether this interface could be grown. Other faces, endings or oxygen contents can give very different values."], "caution": "Some of these results are doubtful; see the notes after them.", "substrate": {"formula": "Bi2Sn2O7", "space_group": "Fd-3m", "lattice_lengths_A": [10.61, 10.61, 10.61], "face": "(110)", "cells_in_the_ending": 1, "outer_planes_before_relaxing": "O₂, BiSn at 0.3 Å, O₂ at 0.7 Å, Bi₂Sn₂O₆ at 2.2 Å (the cut goes through a plane of O₄, and leaves it partly filled, with O₂)", "on_the_relaxed_bare_face": "each element's outermost atom lies at a depth of 0.0 Å for O, 0.4 Å for Bi and 0.6 Å for Sn", "hse06_gap_eV": 3.37, "r2scan_rvv10_gap_without_spin_orbit_coupling_eV": 3.09, "spin_orbit_coupling_included": true, "bare_ionisation_energy_eV": 7.22, "bare_electron_affinity_eV": 3.84}, "film": {"formula": "AlInAs2", "space_group": "P-4m2", "lattice_lengths_A": [4.14, 4.14, 5.898], "face": "(100)", "cells_in_the_ending": 1, "outer_planes_before_relaxing": "AlAs, InAs at 2.1 Å", "on_the_relaxed_bare_face": "each element's outermost atom lies at a depth of 0.0 Å for As, 0.7 Å for Al and 2.1 Å for In", "note": "The lattice lengths are the unstrained crystal's, and the bare levels the strained film's.", "hse06_gap_eV": 1.4, "r2scan_rvv10_gap_without_spin_orbit_coupling_eV": 1.22, "spin_orbit_coupling_included": true, "bare_ionisation_energy_eV": 5.57, "bare_electron_affinity_eV": 4.17}, "fit": "3 cells of AlInAs₂(100) on 1 of Bi₂Sn₂O₇(110), with [011] along [1-10], in 79.6 Å² and 182 atoms; the film is strained by +4.6% and +3.9% in the plane and −2.4% along its normal", "values": {"valence_offset_eV": 1.62, "conduction_offset_eV": -0.36, "work_of_separation_J_per_m2": 0.9, "shortest_distance_across_A": 1.75, "interface_dipole_eV": -0.03, "alignment": "straddling (type I), with the lower conduction edge in AlInAs₂ and the higher valence edge in AlInAs₂"}, "standard_errors": {}, "definitions": {"valence_offset_eV": "The film's valence edge less the substrate's.", "conduction_offset_eV": "The film's conduction edge less the substrate's.", "work_of_separation_J_per_m2": "The energy to part the interface into two relaxed slabs, with the film still strained.", "shortest_distance_across_A": "The shortest distance between an atom of the substrate and one of the film.", "interface_dipole_eV": "How far joining raises the film's levels against the substrate's, from where a common vacuum level puts them."}, "search": ["the learned potential PET-MAD, with D3's dispersion, relaxed 32 placings of 2 pairs of endings, and has a work of separation of 0.97 J/m² for this one", "Bi₂Sn₂O₇ ends, before relaxing and in one cell of its face, in O₂, BiSn at 0.3 Å, O₂ at 0.7 Å, Bi₂Sn₂O₆ at 2.2 Å (the cut goes through a plane of O₄, and leaves it partly filled, with O₂)", "AlInAs₂ ends, before relaxing and in one cell of its face, in AlAs, InAs at 2.1 Å", "AlInAs₂'s indices are on its ordered cell's axes, and its (100) is the (110) face of its parent zincblende"], "other_endings": ["in the same DFT with AlInAs₂ ending in InAs, AlAs at 2.1 Å, which ranks 0.48 J/m² behind: valence offset +1.27 eV, conduction offset −0.71 eV, dipole −0.50 eV and work of separation 0.42 J/m², with a bare ionisation energy of 5.45 eV for AlInAs₂ and As–O nearest across (its joined cell's furthest atom, of O, moved 0.59 Å)"], "bonding": "shortest distance across 1.75 Å (Al–O, the film's atom first); contacts within 1.17 times their covalent radii and 0.7 Å of both atoms' shortest: Al–O 2.5 per nm² at 1.75–1.77 Å, As–O 1.3 per nm² at 1.87 Å, As–Bi 1.3 per nm² at 3.12 Å", "structure": {"cell_A": [[7.503, 0.0, 0.0], [0.0, 10.61, 0.0], [0.0, 0.0, 57.6]], "symbols": "O O Bi Sn O O Bi Bi Sn Sn O O O O O O O O O O Bi Bi Sn Sn O O O O Bi Bi Sn Sn O O O O O O O O O O Bi Bi Sn Sn O O O O Bi Bi Sn Sn O O O O O O O O O O Bi Bi Sn Sn O O O O Bi Bi Sn Sn O O O O O O O O O O Bi Bi Sn Sn O O O O Bi Bi Sn Sn O O O O O O O O Bi Sn O O In As Al As In As Al As In As Al As In As Al As In As Al As In As Al As In As Al As In As Al As In As Al As In As Al As In As Al As In As Al As In As Al As In As Al As In As Al As In As Al As In As Al As In As Al As", "substrate_atoms": 110, "positions_from_the_learned_potential_A": [[5.67, 8.4, 7.19], [1.16, 7.92, 7.12], [3.98, 9.72, 7.5], [7.35, 9.35, 7.67], [1.33, 0.12, 7.87], [5.92, 0.25, 7.93], [1.62, 6.99, 8.94], [5.4, 6.33, 9.62], [1.73, 1.24, 9.47], [5.66, 1.37, 9.58], [3.43, 8.52, 9.18], [7.38, 5.56, 9.54], [7.47, 2.26, 9.49], [3.71, 0.93, 9.06], [0.13, 8.5, 9.5], [4.08, 4.67, 9.39], [1.6, 10.59, 11.04], [2.17, 2.69, 10.87], [5.25, 2.57, 11.11], [5.96, 10.57, 10.98], [0.25, 4.08, 11.21], [3.64, 9.12, 11.41], [7.49, 9.26, 11.39], [3.76, 3.96, 11.27], [5.96, 7.95, 11.7], [5.23, 5.38, 11.65], [2.2, 5.23, 11.72], [1.6, 8.02, 11.73], [5.63, 1.33, 13.21], [1.88, 1.33, 13.21], [5.63, 6.63, 13.21], [1.88, 6.63, 13.21], [0.0, 2.65, 13.21], [3.75, 0.0, 13.21], [3.75, 7.49, 13.21], [0.0, 5.77, 13.21], [3.75, 3.12, 13.21], [0.0, 10.15, 13.21], [5.3, 5.31, 14.76], [5.95, 7.96, 14.76], [1.55, 7.96, 14.76], [2.2, 5.31, 14.76], [3.75, 9.28, 15.09], [0.0, 3.98, 15.09], [3.75, 3.98, 15.09], [0.0, 9.28, 15.09], [2.2, 2.65, 15.42], [1.55, 0.0, 15.42], [5.95, 0.0, 15.42], [5.3, 2.65, 15.42], [1.88, 6.63, 16.97], [5.63, 6.63, 16.97], [1.88, 1.33, 16.97], [5.63, 1.33, 16.97], [3.75, 7.96, 16.97], [0.0, 5.31, 16.97], [0.0, 2.19, 16.97], [3.75, 0.46, 16.97], [0.0, 8.42, 16.97], [3.75, 4.84, 16.97], [1.55, 0.0, 18.51], [2.2, 2.65, 18.51], [5.3, 2.65, 18.51], [5.95, 0.0, 18.51], [0.0, 3.98, 18.84], [3.75, 9.28, 18.84], [0.0, 9.28, 18.84], [3.75, 3.98, 18.84], [5.95, 7.96, 19.17], [5.3, 5.31, 19.17], [2.2, 5.31, 19.17], [1.55, 7.96, 19.17], [5.76, 1.17, 20.54], [2.01, 1.49, 20.55], [5.66, 6.62, 20.68], [1.85, 6.6, 20.7], [0.01, 2.52, 20.67], [3.75, 10.54, 20.75], [3.75, 7.44, 20.78], [0.0, 5.75, 20.7], [3.63, 3.25, 20.81], [7.35, 10.15, 20.71], [5.3, 5.34, 22.29], [6.01, 7.89, 22.26], [1.55, 8.09, 22.09], [2.21, 5.48, 22.44], [3.5, 9.12, 22.47], [7.36, 3.88, 22.8], [3.73, 4.09, 22.72], [7.49, 9.3, 22.57], [2.23, 2.8, 23.15], [1.62, 10.58, 22.89], [6.04, 0.0, 23.1], [5.28, 2.84, 23.27], [1.99, 6.31, 24.62], [5.63, 6.65, 24.22], [1.85, 1.3, 24.36], [5.69, 1.32, 24.52], [3.31, 8.2, 24.69], [7.31, 5.38, 24.34], [0.03, 2.19, 24.51], [3.78, 0.67, 24.79], [0.0, 8.38, 24.4], [3.79, 5.08, 24.55], [1.47, 10.61, 25.85], [6.2, 0.42, 26.38], [3.33, 9.52, 26.36], [7.41, 9.33, 26.11], [5.84, 8.2, 26.72], [1.44, 8.28, 26.97], [6.9, 3.9, 49.85], [4.57, 4.9, 50.48], [3.51, 4.16, 48.39], [1.16, 5.15, 48.36], [7.26, 4.15, 46.29], [4.68, 4.98, 46.32], [3.52, 4.16, 44.29], [1.17, 5.15, 44.29], [7.27, 4.16, 42.27], [4.71, 4.99, 42.27], [3.52, 4.16, 40.25], [1.17, 5.15, 40.25], [7.27, 4.16, 38.23], [4.71, 4.99, 38.23], [3.52, 4.16, 36.21], [1.17, 5.15, 36.21], [7.27, 4.16, 34.2], [4.71, 4.99, 34.19], [3.51, 4.13, 32.22], [1.16, 5.12, 32.13], [7.36, 4.14, 30.02], [4.78, 4.94, 30.22], [3.19, 4.02, 28.63], [1.15, 5.09, 27.88], [1.9, 0.37, 49.85], [7.07, 1.37, 50.48], [6.01, 0.62, 48.39], [3.66, 1.61, 48.36], [2.26, 0.61, 46.29], [7.18, 1.44, 46.32], [6.02, 0.62, 44.29], [3.67, 1.61, 44.29], [2.27, 0.62, 42.27], [7.21, 1.46, 42.27], [6.02, 0.62, 40.25], [3.67, 1.61, 40.25], [2.27, 0.62, 38.23], [7.21, 1.46, 38.23], [6.02, 0.62, 36.21], [3.67, 1.61, 36.21], [2.27, 0.62, 34.2], [7.21, 1.46, 34.19], [6.03, 0.66, 32.14], [3.66, 1.59, 32.17], [2.29, 0.68, 30.1], [7.23, 1.48, 30.07], [5.82, 0.65, 28.2], [3.57, 1.69, 28.0], [4.4, 7.44, 49.85], [2.06, 8.44, 50.48], [1.01, 7.69, 48.39], [6.17, 8.68, 48.36], [4.76, 7.69, 46.29], [2.18, 8.52, 46.32], [1.02, 7.7, 44.29], [6.17, 8.69, 44.29], [4.77, 7.69, 42.27], [2.21, 8.53, 42.27], [1.02, 7.7, 40.25], [6.17, 8.69, 40.25], [4.77, 7.69, 38.23], [2.21, 8.53, 38.23], [1.02, 7.7, 36.21], [6.17, 8.69, 36.21], [4.77, 7.69, 34.2], [2.21, 8.53, 34.19], [1.0, 7.67, 32.23], [6.18, 8.7, 32.15], [4.6, 7.55, 30.37], [2.21, 8.59, 30.3], [1.02, 7.48, 28.51], [6.16, 8.65, 28.57]], "relaxed_positions_A": [[5.67, 8.4, 7.19], [1.16, 7.92, 7.12], [3.98, 9.72, 7.5], [7.35, 9.35, 7.67], [1.33, 0.12, 7.87], [5.92, 0.25, 7.93], [1.62, 6.99, 8.94], [5.4, 6.33, 9.62], [1.73, 1.24, 9.47], [5.66, 1.37, 9.58], [3.43, 8.52, 9.18], [7.38, 5.56, 9.54], [7.47, 2.26, 9.49], [3.71, 0.93, 9.06], [0.13, 8.5, 9.5], [4.08, 4.67, 9.39], [1.6, 10.59, 11.04], [2.17, 2.69, 10.87], [5.25, 2.57, 11.11], [5.96, 10.57, 10.98], [0.25, 4.08, 11.21], [3.64, 9.12, 11.41], [7.49, 9.26, 11.39], [3.76, 3.96, 11.27], [5.96, 7.95, 11.7], [5.23, 5.38, 11.65], [2.2, 5.23, 11.72], [1.6, 8.02, 11.73], [5.63, 1.33, 13.21], [1.88, 1.33, 13.21], [5.63, 6.63, 13.21], [1.88, 6.63, 13.21], [0.0, 2.65, 13.21], [3.75, 0.0, 13.21], [3.75, 7.49, 13.21], [0.0, 5.77, 13.21], [3.75, 3.12, 13.21], [0.0, 10.15, 13.21], [5.3, 5.31, 14.76], [5.95, 7.96, 14.76], [1.55, 7.96, 14.76], [2.2, 5.31, 14.76], [3.75, 9.28, 15.09], [0.0, 3.98, 15.09], [3.75, 3.98, 15.09], [0.0, 9.28, 15.09], [2.2, 2.65, 15.42], [1.55, 0.0, 15.42], [5.95, 0.0, 15.42], [5.3, 2.65, 15.42], [1.88, 6.63, 16.97], [5.63, 6.63, 16.97], [1.88, 1.33, 16.97], [5.63, 1.33, 16.97], [3.75, 7.96, 16.97], [0.0, 5.31, 16.97], [0.0, 2.19, 16.97], [3.75, 0.46, 16.97], [0.0, 8.42, 16.97], [3.75, 4.84, 16.97], [1.55, 0.0, 18.51], [2.2, 2.65, 18.51], [5.3, 2.65, 18.51], [5.95, 0.0, 18.51], [0.0, 3.98, 18.84], [3.75, 9.28, 18.84], [0.0, 9.28, 18.84], [3.75, 3.98, 18.84], [5.95, 7.96, 19.17], [5.3, 5.31, 19.17], [2.2, 5.31, 19.17], [1.55, 7.96, 19.17], [5.82, 1.11, 20.89], [2.08, 1.52, 20.61], [5.65, 6.63, 20.68], [1.85, 6.59, 20.72], [0.11, 2.52, 20.68], [3.82, 10.46, 20.81], [3.74, 7.43, 20.72], [0.01, 5.75, 20.66], [3.59, 3.28, 20.75], [7.34, 10.08, 20.73], [5.29, 5.39, 22.27], [6.0, 7.89, 22.27], [1.49, 8.03, 22.12], [2.29, 5.43, 22.47], [3.44, 9.09, 22.54], [7.51, 3.8, 22.79], [3.84, 4.01, 22.66], [7.45, 9.29, 22.62], [2.5, 2.52, 22.97], [1.61, 10.49, 22.83], [6.16, 0.2, 23.06], [5.49, 2.8, 22.9], [2.09, 6.07, 24.67], [5.68, 6.6, 24.19], [1.92, 1.16, 24.34], [5.68, 1.59, 24.71], [3.22, 7.95, 24.67], [7.33, 5.33, 24.32], [0.28, 2.25, 24.47], [3.72, 0.23, 24.62], [-0.17, 8.39, 24.45], [3.85, 4.84, 24.56], [1.47, 10.42, 25.82], [6.37, 0.11, 26.84], [3.36, 9.42, 26.28], [7.44, 9.15, 26.25], [5.92, 7.92, 26.89], [1.41, 8.07, 27.11], [6.85, 3.5, 50.06], [4.52, 4.5, 50.7], [3.46, 3.75, 48.6], [1.12, 4.74, 48.58], [7.21, 3.74, 46.5], [4.64, 4.58, 46.53], [3.47, 3.76, 44.51], [1.12, 4.74, 44.51], [7.22, 3.75, 42.49], [4.66, 4.59, 42.49], [3.47, 3.76, 40.47], [1.12, 4.74, 40.47], [7.22, 3.75, 38.45], [4.66, 4.59, 38.45], [3.47, 3.76, 36.43], [1.12, 4.74, 36.43], [7.22, 3.75, 34.41], [4.66, 4.59, 34.41], [3.47, 3.71, 32.42], [1.1, 4.72, 32.35], [7.32, 3.77, 30.2], [4.71, 4.51, 30.41], [3.13, 3.59, 28.78], [1.09, 4.71, 28.04], [1.85, -0.04, 50.06], [7.02, 0.96, 50.7], [5.96, 0.21, 48.6], [3.62, 1.21, 48.58], [2.21, 0.21, 46.5], [7.14, 1.04, 46.53], [5.97, 0.22, 44.51], [3.62, 1.21, 44.51], [2.22, 0.21, 42.49], [7.16, 1.05, 42.49], [5.97, 0.22, 40.47], [3.62, 1.21, 40.47], [2.22, 0.21, 38.45], [7.16, 1.05, 38.45], [5.97, 0.22, 36.43], [3.62, 1.21, 36.43], [2.22, 0.21, 34.41], [7.16, 1.05, 34.41], [5.98, 0.24, 32.37], [3.61, 1.18, 32.38], [2.24, 0.26, 30.3], [7.2, 1.1, 30.37], [5.84, 0.23, 28.51], [3.55, 1.24, 28.22], [4.35, 7.04, 50.06], [2.02, 8.03, 50.7], [0.96, 7.29, 48.6], [6.12, 8.28, 48.58], [4.71, 7.28, 46.5], [2.13, 8.11, 46.53], [0.97, 7.29, 44.51], [6.12, 8.28, 44.51], [4.72, 7.29, 42.49], [2.16, 8.13, 42.49], [0.97, 7.29, 40.47], [6.12, 8.28, 40.47], [4.72, 7.29, 38.45], [2.16, 8.13, 38.45], [0.97, 7.29, 36.43], [6.12, 8.28, 36.43], [4.72, 7.29, 34.41], [2.16, 8.13, 34.41], [0.94, 7.28, 32.43], [6.1, 8.28, 32.34], [4.53, 7.13, 30.49], [2.14, 8.18, 30.49], [0.99, 7.17, 28.58], [6.12, 8.2, 28.72]], "largest_force_eV_per_A": 0.027}, "notes_on_the_results": {"warnings": ["Bi₂Sn₂O₇'s bare levels, and so the dipole, are those of its partly filled plane, and may be far from a real surface's. So may the line-up, where the crystals hardly bond.", "The crystals have begun to react or mix, and the values include that. These atoms have lost at least half of their shortest bonds to their own crystal, and are bonded to the other: 1 O of Bi₂Sn₂O₇ (from Sn to Al).", "The comparison with measurements had no search of the whole zone, and took every spin–orbit shift from r²SCAN, so it doesn't test how the edges of Bi₂Sn₂O₇ are found here."]}, "run_times": ["structure search with the learned potential PET-MAD and D3 (182 atoms): 1,130 s on 16 vCPUs (AMD EPYC).", "r²SCAN+rVV10 potentials and edges of a bulk crystal in our DFT code, 2 runs (4 to 22 atoms): 4 to 18 s each on 16 vCPUs (AMD EPYC).", "HSE06 band edges of a bulk crystal in our DFT code (22 atoms): 12 s on 60 vCPUs (AMD EPYC).", "HSE06 band edges of a bulk crystal in our DFT code (4 atoms): 7 s on 16 vCPUs (AMD EPYC).", "r²SCAN+rVV10 relaxation of a slab in our DFT code, 7 runs (72 to 182 atoms): 41 to 1,475 s each on 16 vCPUs (AMD EPYC).", "r²SCAN+rVV10 single point of a slab in our DFT code, 5 runs (72 to 182 atoms): 30 to 232 s each on 16 vCPUs (AMD EPYC).", "HSE06 band edges of Bi₂Sn₂O₇, at listed points and over the zone, in our DFT code (22 atoms): 24 s on 16 vCPUs (AMD EPYC).", "HSE06 band edges of Bi₂Sn₂O₇ over the zone, without and with spin–orbit coupling, each started from r²SCAN, in our DFT code (22 atoms): 488 s on 16 vCPUs (Intel Xeon).", "HSE06 band edges of AlInAs₂, at listed points and over the zone, in our DFT code (4 atoms): 10 s on 16 vCPUs (AMD EPYC)."]}